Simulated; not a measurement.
{"series": "Adsorption of the compounds MH4 on aminated monoclinic HfO₂(001), with 3.8 bridging NH₂ and 3.8 bridging OH per nm²", "what_changes": "the central atom M", "about": "These values are gathered from the members' own records, and the series may have further members that aren't given here. A pair of members is compared in the methods that have both. The methods disagree on it if two put it in opposite orders, each by more than any stated margin, and it's otherwise too close to tell if one is within that margin. Signs are counted likewise. A percentage is null where the mean size is within the margin. Agreement between methods doesn't show that they're right.", "quantities": [{"quantity": "adsorption energy, in eV", "methods_and_checks": ["Plane-wave PAW DFT, with one adsorbate in a periodic slab's cell. A learned potential proposed the poses, r²SCAN+rVV10 relaxed the best, and the other functionals took its lowest structure, which they relaxed again on metals and left as it was elsewhere, so another form may be lower in them. Each value is for the lowest structure found in which the adsorbate stays whole, counted from the clean slab and the free adsorbate, and is negative for binding. A member that reacted in every start, or in effect in its lowest structure, is missing. Reactions weren't searched for and no barrier was calculated, so a member with no remark on a lower product may be only metastable too. Members can also differ in their cell, as each one's coverage shows, and unlike surfaces in their slab's thickness and in how fully they're ended."], "members": [{"member": "CH4", "note": "0.9 per nm²; no bond to the surface; counted from a metastable form of the clean slab; its class is unchecked against measurements", "r²SCAN+rVV10": -0.23, "rev-vdW-DF2": -0.17, "RPBE-D3": -0.24, "HSE06-D3": -0.25, "ωB97M-V": -0.24}, {"member": "SiH4", "note": "0.9 per nm²; H partly bonded to the surface's Hf at 2.64 Å; counted from a metastable form of the clean slab; its class is unchecked against measurements", "r²SCAN+rVV10": -0.34, "rev-vdW-DF2": -0.28, "RPBE-D3": -0.33, "HSE06-D3": -0.42, "ωB97M-V": -0.38}, {"member": "GeH4", "note": "0.9 per nm²; H partly bonded to the surface's Hf at 2.64 Å; counted from a metastable form of the clean slab; its class is unchecked against measurements", "r²SCAN+rVV10": -0.33, "rev-vdW-DF2": -0.26, "RPBE-D3": -0.33, "HSE06-D3": -0.42, "ωB97M-V": -0.37}], "agreement": {"margin": 0.05, "all methods": {"on_each_member's_sign": {"agree": 3, "disagree": 0}, "on_each_pair's_order": {"agree": 2, "disagree": 0, "too_close_to_tell": 1}}, "rev-vdW-DF2 against r²SCAN+rVV10": {"on_each_member's_sign": {"agree": 3, "disagree": 0}, "on_each_pair's_order": {"agree": 2, "disagree": 0, "too_close_to_tell": 1}, "mean_difference": 0.0633, "mean_absolute_difference_as_percent_of_the_mean_size": 21.1, "mean_absolute_difference_in_changes_between_members_as_percent_of_their_mean_size": 9.1}, "RPBE-D3 against r²SCAN+rVV10": {"on_each_member's_sign": {"agree": 3, "disagree": 0}, "on_each_pair's_order": {"agree": 2, "disagree": 0, "too_close_to_tell": 1}, "mean_difference": 0.0, "mean_absolute_difference_as_percent_of_the_mean_size": 2.2, "mean_absolute_difference_in_changes_between_members_as_percent_of_their_mean_size": 18.2}, "HSE06-D3 against r²SCAN+rVV10": {"on_each_member's_sign": {"agree": 3, "disagree": 0}, "on_each_pair's_order": {"agree": 2, "disagree": 0, "too_close_to_tell": 1}, "mean_difference": -0.0633, "mean_absolute_difference_as_percent_of_the_mean_size": 21.1, "mean_absolute_difference_in_changes_between_members_as_percent_of_their_mean_size": 63.6}, "ωB97M-V against r²SCAN+rVV10": {"on_each_member's_sign": {"agree": 3, "disagree": 0}, "on_each_pair's_order": {"agree": 2, "disagree": 0, "too_close_to_tell": 1}, "mean_difference": -0.03, "mean_absolute_difference_as_percent_of_the_mean_size": 10.0, "mean_absolute_difference_in_changes_between_members_as_percent_of_their_mean_size": 27.3}}}]}